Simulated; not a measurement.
{"material": "I4/mcm Cr₅B₃(112) on P-3m1 BaMg₂P₂(0001)", "family": "metals on semiconductors and insulators", "design": {"substrate": "BaMg2P2", "film": "Cr5B3", "fit": 1}, "method": "One abrupt interface between two stoichiometric slabs in vacuum, at 0 K, with the film strained to the substrate. Indices are on the axes of each space group's standard setting. Each crystal was relaxed beforehand in r²SCAN+rVV10 in VASP. The learned potential PET-MAD ranked its faces and endings, and with D3 chose the arrangement, and but for magnetic metals and some other magnets set the film's thinning and inner displacements and each slab's far face, which DFT holds as they are. r²SCAN+rVV10 in our DFT code (PAW, 480 eV, dipole correction) relaxed up to 6 Å on each side of the interface, and the same atoms of each slab alone, for up to three pairs of endings. The values are those of the pair with the highest work of separation less the cost of its two cuts, which is the potential's less what the bare slabs gain in DFT. Band edges are those of the unstrained bulk crystals in HSE06, plus any spin–orbit shift from r²SCAN in VASP, lined up by the atoms' potentials in each slab's middle, and followed to the interface along any field there.", "check_against_measurements": {"summary": "The barriers were compared with published measurements on 249 pairs, whatever face was measured and with a pair's two barriers related by its measured gap, and were 0.45 eV off for electrons and 0.53 for holes (root mean square), with the largest misses on wide gaps. Their differences between two substrates under one metal beat predicting none, though for electrons only narrowly without the gaps of over 5 eV, but those between two metals on one substrate didn't: they were 0.44 eV off against 0.38, though 70% of those measured at 0.2 eV or more had the right sign. The works were compared with those of 62 pairs, mostly from liquid drops on ceramics or glass and then raised by 28% (the median by which the solid metals' calculated surface energies exceed their liquids' measured surface tensions), and were 0.76 J/m² too high on average, most of all on nitrides, SiC and diamond, and their differences were worse than predicting none (1.04 against 0.54 J/m²). The dipole is unchecked. Where two metals' barriers were calculated to differ by 0.65 eV or more, the measured difference was typically a third of that, so a ranking of metals is the calculation's, and may not hold in real contacts. The 25 electron barriers that were calculated at 0.6 eV or less, with 1.5 eV or more for holes, were 0.5 eV too low on average. About a fifth of the library was added after this comparison: most of its magnets, ordered alloys and semimetals, every crystal of over 24 atoms, and those with Pr, Nd or a noble gas. Eleven electron barriers with those metals, seven of them Cr's, were then 0.77 eV off, or 0.43 without Cr on BN, which was 2.2 eV too low. Three more were stopped unfinished.", "properties": {"electron barrier": {"bar": "missed, with an error in a change of substrate of 0.63 eV, against a bar of 0.40 and 1.31 for predicting no change", "least_change_taken_as_resolved": "0.65 eV"}, "hole barrier": {"bar": "missed, with an error in a change of substrate of 0.80 eV, against a bar of 0.40 and 1.71 for predicting no change", "least_change_taken_as_resolved": "0.8 eV"}}, "failed": {"a barrier's change between two metals on one substrate": "an error of 0.44 eV, against a bar of 0.40 and 0.38 for predicting no change", "work of separation": "an error in a change of 1.04 J/m², against a bar of 0.45 and 0.54 for predicting no change"}}, "known_limit": "Against measurements of liquid metals on crystals with a gap, this method's works of separation did worse than predicting no change. They are those of ideal, clean faces, and can be many times the measured ones, above all on diamond, SiC and nitrides.", "warnings": ["Nothing tests how far the two crystals would react in time, or whether this interface could be grown. Other faces, endings or oxygen contents can give very different values."], "caution": "Some of these results are doubtful; see the notes after them.", "substrate": {"formula": "BaMg2P2", "space_group": "P-3m1", "lattice_lengths_A": [4.35, 4.35, 7.578], "face": "(0001)", "cells_in_the_ending": 1, "outer_planes_before_relaxing": "Mg, P at 0.8 Å, Ba at 2.9 Å", "on_the_relaxed_bare_face": "each element's outermost atom lies at a depth of 0.0 Å for Mg, 0.6 Å for P and 2.7 Å for Ba", "hse06_gap_eV": 1.76, "r2scan_rvv10_gap_without_spin_orbit_coupling_eV": 1.44, "spin_orbit_coupling_included": true, "bare_ionisation_energy_eV": 4.38, "bare_electron_affinity_eV": 2.63}, "film": {"formula": "Cr5B3", "space_group": "I4/mcm", "lattice_lengths_A": [5.404, 5.404, 9.836], "face": "(112)", "cells_in_the_ending": 1, "outer_planes_before_relaxing": "Cr₂, Cr₃ at 0.6 Å, B at 0.8 Å, CrB₄ at 1.5 Å", "on_the_relaxed_bare_face": "each element's outermost atom lies at a depth of 0.0 Å for Cr and 0.4 Å for B", "note": "The lattice lengths are the unstrained crystal's, and the bare levels the strained film's.", "bare_work_function_eV": 3.9}, "fit": "2 cells of Cr₅B₃(112) on 6 of BaMg₂P₂(0001), with [1-10] along [1-100], in 98.3 Å² and 218 atoms; the film is strained by +4.8% and −1.4% in the plane and −0.4% along its normal", "values": {"electron_barrier_eV": 0.23, "hole_barrier_eV": 1.53, "work_of_separation_J_per_m2": 2.4, "shortest_distance_across_A": 2.31, "interface_dipole_eV": 1.04}, "standard_errors": {}, "definitions": {"electron_barrier_eV": "The substrate's conduction edge less the Fermi level.", "hole_barrier_eV": "The Fermi level less the substrate's valence edge.", "work_of_separation_J_per_m2": "The energy to part the interface into two relaxed slabs, with the film still strained.", "shortest_distance_across_A": "The shortest distance between an atom of the substrate and one of the film.", "interface_dipole_eV": "How far joining raises the film's levels against the substrate's, from where a common vacuum level puts them."}, "search": ["the learned potential PET-MAD, with D3's dispersion, relaxed 30 placings of 3 pairs of endings, and has a work of separation of 2.44 J/m² for this one", "BaMg₂P₂ ends, before relaxing and in one cell of its face, in Mg, P at 0.8 Å, Ba at 2.9 Å", "Cr₅B₃ ends, before relaxing and in one cell of its face, in Cr₂, Cr₃ at 0.6 Å, B at 0.8 Å, CrB₄ at 1.5 Å"], "other_endings": ["in the same DFT with Cr₅B₃ ending in Cr₂B, Cr at 0.4 Å, Cr₂ at 0.8 Å, Cr₃ at 1.3 Å, which ranks 0.21 J/m² behind: electron barrier 0.26 eV, hole barrier 1.50 eV, dipole +2.06 eV and work of separation 2.17 J/m², with a bare work function of 4.95 eV for Cr₅B₃ and B–P nearest across (its joined cell's furthest atom, of P, moved 1.76 Å; less sure, for a rearranged joined cell)", "in the same DFT with Cr₅B₃ ending in CrB₄, Cr at 0.3 Å, Cr₂B at 1.0 Å, Cr at 1.3 Å, which ranks 0.70 J/m² behind: electron barrier 0.72 eV, hole barrier 1.04 eV, dipole +1.88 eV and work of separation 1.68 J/m², with a bare work function of 5.23 eV for Cr₅B₃ and B–P nearest across (its joined cell's furthest atom, of Mg, moved 0.90 Å)"], "bonding": "shortest distance across 2.31 Å (Cr–P, the film's atom first); contacts within 1.17 times their covalent radii and 0.7 Å of both atoms' shortest: Cr–P 10.2 per nm² at 2.31–2.72 Å, B–Mg 4.1 per nm² at 2.32–2.52 Å, Cr–Mg 21.4 per nm² at 2.61–3.24 Å", "structure": {"cell_A": [[0.0, 7.534, 0.0], [-13.05, 0.0, 0.0], [0.0, 0.0, 48.0]], "symbols": "Mg P Ba P Mg Mg P Ba P Mg Mg P Ba P Mg Mg P Ba P Mg Mg P Ba P Mg Mg P Ba P Mg Mg P Ba P Mg Mg P Ba P Mg Mg P Ba P Mg Mg P Ba P Mg Mg P Ba P Mg Mg P Ba P Mg Mg P Ba P Mg Mg P Ba P Mg Mg P Ba P Mg Mg P Ba P Mg Mg P Ba P Mg Mg P Ba P Mg Cr Cr Cr B Cr B B B B Cr B Cr Cr Cr Cr Cr Cr Cr Cr B Cr B B B B Cr B Cr Cr Cr Cr Cr Cr Cr Cr B Cr B B B B Cr B Cr Cr Cr Cr Cr Cr Cr Cr B Cr B B B B Cr B Cr Cr Cr Cr Cr Cr Cr Cr B Cr B B B B Cr B Cr Cr Cr Cr Cr Cr Cr Cr B Cr B B B B Cr B Cr Cr Cr Cr Cr Cr Cr Cr B Cr B B B B Cr B Cr Cr Cr Cr Cr Cr Cr Cr B Cr B B B B Cr B Cr Cr Cr Cr Cr", "substrate_atoms": 90, "positions_from_the_learned_potential_A": [[-6.53, 1.26, 7.42], [-8.7, 2.51, 7.98], [-8.7, 0.0, 10.16], [-6.52, 1.26, 12.24], [-8.7, 2.51, 13.0], [-6.52, 1.26, 14.86], [-8.7, 2.51, 15.62], [-8.7, -0.0, 17.72], [-6.52, 1.26, 19.82], [-8.7, 2.51, 20.58], [-6.52, 1.26, 22.44], [-8.7, 2.51, 23.2], [-8.68, 0.06, 25.04], [-6.66, 1.21, 27.15], [-8.62, 2.26, 28.35], [-8.71, 5.02, 7.42], [-10.88, 6.28, 7.98], [-10.87, 3.77, 10.16], [-8.7, 5.02, 12.24], [-10.88, 6.28, 13.0], [-8.7, 5.02, 14.86], [-10.88, 6.28, 15.62], [-10.88, 3.77, 17.72], [-8.7, 5.02, 19.82], [-10.88, 6.28, 20.58], [-8.7, 5.02, 22.44], [-10.88, 6.28, 23.2], [-10.88, 3.77, 25.3], [-8.65, 4.64, 27.52], [-10.37, 6.4, 27.68], [-2.18, 1.26, 7.42], [-4.35, 2.51, 7.98], [-4.35, 0.0, 10.16], [-2.17, 1.26, 12.24], [-4.35, 2.51, 13.0], [-2.17, 1.26, 14.86], [-4.35, 2.51, 15.62], [-4.35, -0.0, 17.72], [-2.17, 1.26, 19.82], [-4.35, 2.51, 20.58], [-2.17, 1.26, 22.44], [-4.35, 2.51, 23.2], [-4.32, 0.06, 25.31], [-2.03, 1.09, 27.7], [-5.82, 3.09, 28.58], [-4.36, 5.02, 7.42], [-6.53, 6.28, 7.98], [-6.52, 3.77, 10.16], [-4.35, 5.02, 12.24], [-6.52, 6.28, 13.0], [-4.35, 5.02, 14.86], [-6.52, 6.28, 15.62], [-6.52, 3.77, 17.72], [-4.35, 5.02, 19.82], [-6.52, 6.28, 20.58], [-4.35, 5.02, 22.44], [-6.52, 6.28, 23.2], [-6.55, 3.74, 25.16], [-4.53, 5.11, 27.41], [-6.76, 6.36, 27.78], [-10.88, 1.26, 7.42], [-0.0, 2.51, 7.98], [-13.05, 0.0, 10.16], [-10.88, 1.26, 12.24], [-0.0, 2.51, 13.0], [-10.88, 1.26, 14.86], [-0.0, 2.51, 15.62], [0.0, 0.0, 17.72], [-10.88, 1.26, 19.82], [-0.0, 2.51, 20.58], [-10.88, 1.26, 22.44], [-0.0, 2.51, 23.2], [-13.05, 0.01, 25.29], [-10.81, 1.26, 27.21], [-12.87, 2.43, 28.54], [-0.01, 5.02, 7.42], [-2.18, 6.28, 7.98], [-2.17, 3.77, 10.16], [-0.0, 5.02, 12.24], [-2.17, 6.28, 13.0], [-0.0, 5.02, 14.86], [-2.17, 6.28, 15.62], [-2.17, 3.77, 17.72], [-0.0, 5.02, 19.82], [-2.17, 6.28, 20.58], [-0.0, 5.02, 22.44], [-2.17, 6.28, 23.2], [-2.19, 3.65, 25.4], [-12.69, 5.01, 27.92], [-2.16, 6.14, 27.85], [-12.07, 2.54, 40.58], [-2.99, 1.31, 40.5], [-2.99, 3.76, 40.5], [-1.26, 2.54, 40.5], [-12.79, 6.31, 39.64], [-11.43, 4.49, 39.76], [-11.43, 0.59, 39.76], [-1.74, 5.45, 39.89], [-1.74, 7.16, 39.89], [-3.72, 6.31, 39.6], [-2.22, 2.54, 39.03], [-0.5, 3.9, 39.09], [-0.5, 1.18, 39.09], [-11.13, 2.54, 38.73], [-2.94, 0.65, 38.35], [-2.94, 4.42, 38.35], [-1.36, 6.31, 37.9], [-11.87, 5.02, 37.66], [-11.87, 0.06, 37.67], [-3.57, 6.3, 37.5], [-2.12, 2.54, 36.94], [-0.88, 0.66, 36.85], [-0.88, 4.41, 36.85], [-10.66, 1.64, 36.81], [-10.66, 3.43, 36.81], [-12.68, 2.54, 36.68], [-11.21, 6.3, 36.09], [-2.92, 0.06, 35.94], [-2.92, 5.01, 35.94], [-0.37, 6.3, 35.74], [-11.86, 4.42, 35.32], [-11.86, 0.65, 35.32], [-10.31, 2.54, 34.9], [-1.23, 1.25, 34.7], [-1.23, 3.83, 34.7], [-12.52, 2.54, 34.53], [-11.05, 6.31, 33.95], [-3.27, 4.43, 33.81], [-3.28, 0.65, 33.81], [-0.02, 5.42, 33.83], [-0.03, 7.2, 33.83], [-2.04, 6.31, 33.7], [-0.59, 2.54, 33.16], [-11.85, 3.84, 32.99], [-11.85, 1.24, 32.97], [-2.8, 2.54, 32.75], [-1.22, 0.66, 32.32], [-1.23, 4.43, 32.34], [-12.7, 6.31, 31.92], [-3.61, 5.0, 31.68], [-3.64, 0.07, 31.67], [-1.86, 6.32, 31.53], [-0.42, 2.56, 31.16], [-12.3, 0.71, 30.82], [-12.24, 4.36, 30.89], [-2.41, 1.68, 30.8], [-2.37, 3.4, 30.79], [-10.99, 2.55, 30.85], [-2.89, 6.32, 30.06], [-1.26, 0.14, 29.99], [-1.18, 5.0, 30.02], [-11.81, 6.25, 29.86], [-10.44, 4.35, 29.37], [-10.55, 0.78, 29.43], [-5.54, 2.54, 40.58], [-9.51, 1.31, 40.5], [-9.51, 3.76, 40.5], [-7.78, 2.54, 40.5], [-6.26, 6.31, 39.64], [-4.9, 4.49, 39.76], [-4.9, 0.59, 39.76], [-8.27, 5.45, 39.89], [-8.27, 7.16, 39.89], [-10.24, 6.31, 39.6], [-8.74, 2.54, 39.03], [-7.02, 3.9, 39.09], [-7.02, 1.18, 39.09], [-4.6, 2.54, 38.73], [-9.46, 0.65, 38.35], [-9.46, 4.42, 38.35], [-7.89, 6.31, 37.9], [-5.34, 5.02, 37.66], [-5.34, 0.06, 37.67], [-10.09, 6.3, 37.5], [-8.64, 2.54, 36.94], [-7.4, 0.66, 36.85], [-7.41, 4.41, 36.85], [-4.13, 1.64, 36.81], [-4.13, 3.43, 36.81], [-6.16, 2.54, 36.68], [-4.69, 6.3, 36.09], [-9.44, 0.06, 35.94], [-9.44, 5.01, 35.94], [-6.89, 6.3, 35.74], [-5.34, 4.42, 35.32], [-5.34, 0.65, 35.32], [-3.78, 2.54, 34.9], [-7.76, 1.25, 34.7], [-7.76, 3.83, 34.7], [-6.0, 2.54, 34.53], [-4.53, 6.31, 33.94], [-9.79, 4.42, 33.8], [-9.8, 0.65, 33.82], [-6.55, 5.41, 33.79], [-6.55, 7.19, 33.79], [-8.56, 6.31, 33.67], [-7.12, 2.53, 33.11], [-5.33, 3.83, 32.94], [-5.33, 1.24, 32.94], [-9.32, 2.53, 32.72], [-7.76, 0.65, 32.24], [-7.75, 4.42, 32.26], [-6.14, 6.28, 31.85], [-10.19, 5.01, 31.66], [-10.2, 0.07, 31.7], [-8.45, 6.3, 31.49], [-6.96, 2.54, 31.05], [-5.69, 0.68, 30.77], [-5.72, 4.37, 30.75], [-8.98, 1.67, 30.71], [-8.98, 3.42, 30.74], [-4.4, 2.54, 30.82], [-9.61, 6.36, 30.01], [-7.77, 0.06, 30.02], [-7.9, 5.04, 29.91], [-5.0, 6.28, 29.79], [-3.63, 4.38, 29.43], [-3.74, 0.76, 29.38]], "relaxed_positions_A": [[-6.53, 1.26, 7.42], [-8.7, 2.51, 7.98], [-8.7, 0.0, 10.16], [-6.52, 1.26, 12.24], [-8.7, 2.51, 13.0], [-6.52, 1.26, 14.86], [-8.7, 2.51, 15.62], [-8.7, 0.0, 17.72], [-6.52, 1.26, 19.82], [-8.7, 2.51, 20.58], [-6.52, 1.26, 22.44], [-8.7, 2.51, 23.2], [-8.68, 0.06, 25.07], [-6.65, 1.2, 27.13], [-8.63, 2.27, 28.34], [-8.71, 5.02, 7.42], [-10.88, 6.28, 7.98], [-10.87, 3.77, 10.16], [-8.7, 5.02, 12.24], [-10.88, 6.28, 13.0], [-8.7, 5.02, 14.86], [-10.88, 6.28, 15.62], [-10.88, 3.77, 17.72], [-8.7, 5.02, 19.82], [-10.88, 6.28, 20.58], [-8.7, 5.02, 22.44], [-10.88, 6.28, 23.2], [-10.88, 3.77, 25.35], [-8.67, 4.65, 27.52], [-10.45, 6.38, 27.66], [-2.18, 1.26, 7.42], [-4.35, 2.51, 7.98], [-4.35, 0.0, 10.16], [-2.17, 1.26, 12.24], [-4.35, 2.51, 13.0], [-2.17, 1.26, 14.86], [-4.35, 2.51, 15.62], [-4.35, 0.0, 17.72], [-2.17, 1.26, 19.82], [-4.35, 2.51, 20.58], [-2.17, 1.26, 22.44], [-4.35, 2.51, 23.2], [-4.31, 0.05, 25.35], [-2.02, 1.08, 27.69], [-5.81, 3.04, 28.61], [-4.36, 5.02, 7.42], [-6.53, 6.28, 7.98], [-6.52, 3.77, 10.16], [-4.35, 5.02, 12.24], [-6.52, 6.28, 13.0], [-4.35, 5.02, 14.86], [-6.52, 6.28, 15.62], [-6.52, 3.77, 17.72], [-4.35, 5.02, 19.82], [-6.52, 6.28, 20.58], [-4.35, 5.02, 22.44], [-6.52, 6.28, 23.2], [-6.55, 3.74, 25.19], [-4.54, 5.13, 27.42], [-6.79, 6.36, 27.85], [-10.88, 1.26, 7.42], [-0.0, 2.51, 7.98], [-13.05, 0.0, 10.16], [-10.88, 1.26, 12.24], [0.0, 2.51, 13.0], [-10.88, 1.26, 14.86], [0.0, 2.51, 15.62], [0.0, 0.0, 17.72], [-10.88, 1.26, 19.82], [0.0, 2.51, 20.58], [-10.88, 1.26, 22.44], [0.0, 2.51, 23.2], [-13.05, 0.02, 25.32], [-10.81, 1.24, 27.18], [-12.89, 2.39, 28.56], [-0.01, 5.02, 7.42], [-2.18, 6.28, 7.98], [-2.17, 3.77, 10.16], [0.0, 5.02, 12.24], [-2.17, 6.28, 13.0], [0.0, 5.02, 14.86], [-2.17, 6.28, 15.62], [-2.17, 3.77, 17.72], [0.0, 5.02, 19.82], [-2.17, 6.28, 20.58], [0.0, 5.02, 22.44], [-2.17, 6.28, 23.2], [-2.21, 3.65, 25.47], [-12.67, 4.99, 28.0], [-2.12, 6.14, 27.88], [-12.05, 2.55, 40.6], [-2.97, 1.32, 40.53], [-2.97, 3.77, 40.52], [-1.24, 2.55, 40.53], [-12.77, 6.32, 39.67], [-11.41, 4.5, 39.78], [-11.41, 0.6, 39.78], [-1.72, 5.46, 39.91], [-1.72, 7.17, 39.91], [-3.7, 6.32, 39.62], [-2.2, 2.55, 39.06], [-0.48, 3.91, 39.11], [-0.48, 1.19, 39.12], [-11.11, 2.55, 38.76], [-2.92, 0.66, 38.37], [-2.92, 4.43, 38.38], [-1.34, 6.32, 37.93], [-11.85, 5.03, 37.69], [-11.85, 0.07, 37.69], [-3.55, 6.32, 37.53], [-2.1, 2.55, 36.96], [-0.86, 0.67, 36.88], [-0.86, 4.42, 36.88], [-10.64, 1.65, 36.84], [-10.64, 3.44, 36.84], [-12.66, 2.55, 36.7], [-11.19, 6.32, 36.12], [-2.9, 0.07, 35.96], [-2.9, 5.03, 35.96], [-0.35, 6.31, 35.76], [-11.84, 4.43, 35.34], [-11.84, 0.66, 35.34], [-10.29, 2.55, 34.92], [-1.21, 1.26, 34.72], [-1.21, 3.84, 34.72], [-12.5, 2.55, 34.55], [-11.04, 6.31, 33.97], [-3.28, 4.44, 33.84], [-3.29, 0.66, 33.84], [-0.02, 5.43, 33.85], [-0.02, 7.21, 33.85], [-2.04, 6.33, 33.71], [-0.58, 2.55, 33.18], [-11.86, 3.85, 33.0], [-11.86, 1.24, 32.99], [-2.81, 2.54, 32.75], [-1.24, 0.67, 32.35], [-1.26, 4.44, 32.38], [-12.71, 6.32, 31.93], [-3.61, 5.02, 31.7], [-3.64, 0.08, 31.69], [-1.87, 6.33, 31.53], [-0.42, 2.56, 31.18], [-12.31, 0.74, 30.82], [-12.25, 4.34, 30.88], [-2.4, 1.7, 30.78], [-2.35, 3.41, 30.76], [-10.98, 2.55, 30.83], [-2.91, 6.33, 30.06], [-1.3, 0.17, 30.02], [-1.2, 5.0, 30.07], [-11.77, 6.28, 29.91], [-10.45, 4.35, 29.39], [-10.57, 0.79, 29.43], [-5.52, 2.55, 40.6], [-9.49, 1.32, 40.53], [-9.49, 3.77, 40.52], [-7.76, 2.55, 40.53], [-6.24, 6.32, 39.67], [-4.88, 4.5, 39.78], [-4.88, 0.6, 39.78], [-8.25, 5.46, 39.91], [-8.25, 7.17, 39.91], [-10.22, 6.32, 39.62], [-8.72, 2.55, 39.06], [-7.0, 3.91, 39.11], [-7.0, 1.19, 39.12], [-4.58, 2.55, 38.76], [-9.44, 0.66, 38.37], [-9.44, 4.43, 38.38], [-7.87, 6.32, 37.93], [-5.32, 5.03, 37.69], [-5.32, 0.07, 37.69], [-10.07, 6.32, 37.53], [-8.62, 2.55, 36.96], [-7.38, 0.67, 36.88], [-7.39, 4.42, 36.88], [-4.11, 1.65, 36.84], [-4.11, 3.44, 36.84], [-6.14, 2.55, 36.7], [-4.67, 6.32, 36.12], [-9.42, 0.07, 35.96], [-9.42, 5.03, 35.96], [-6.87, 6.31, 35.76], [-5.32, 4.43, 35.34], [-5.32, 0.66, 35.34], [-3.76, 2.55, 34.92], [-7.74, 1.26, 34.72], [-7.74, 3.84, 34.72], [-5.98, 2.55, 34.55], [-4.53, 6.32, 33.96], [-9.8, 4.43, 33.82], [-9.81, 0.66, 33.84], [-6.55, 5.42, 33.82], [-6.55, 7.2, 33.82], [-8.56, 6.31, 33.67], [-7.11, 2.54, 33.13], [-5.34, 3.85, 32.96], [-5.34, 1.25, 32.96], [-9.33, 2.54, 32.72], [-7.76, 0.66, 32.28], [-7.77, 4.43, 32.29], [-6.13, 6.3, 31.88], [-10.18, 5.03, 31.68], [-10.18, 0.07, 31.74], [-8.44, 6.31, 31.48], [-6.98, 2.56, 31.08], [-5.69, 0.73, 30.75], [-5.71, 4.36, 30.76], [-8.99, 1.68, 30.71], [-8.99, 3.41, 30.73], [-4.38, 2.54, 30.82], [-9.59, 6.37, 29.99], [-7.79, 0.13, 30.07], [-7.92, 4.99, 29.95], [-5.01, 6.29, 29.84], [-3.67, 4.38, 29.46], [-3.75, 0.81, 29.39]], "largest_force_eV_per_A": 0.074}, "notes_on_the_results": {"warnings": ["The joined cell has rearranged, moving an atom of Mg in BaMg₂P₂ by 1.6 Å, and another search could end elsewhere."]}, "run_times": ["structure search with the learned potential PET-MAD and D3 (218 atoms): 461 s on 16 vCPUs (AMD EPYC).", "r²SCAN+rVV10 potentials and edges of a bulk crystal in our DFT code (5 atoms): 4 s on 16 vCPUs (AMD EPYC).", "HSE06 band edges of a bulk crystal in our DFT code (5 atoms): 8 s on 16 vCPUs (AMD EPYC).", "r²SCAN+rVV10 relaxation of a slab in our DFT code, 7 runs (90 to 218 atoms): 86 to 796 s each on 16 vCPUs (AMD EPYC).", "r²SCAN+rVV10 single point of a slab in our DFT code, 7 runs (90 to 218 atoms): 90 to 777 s each on 16 vCPUs (AMD EPYC, Intel Xeon)."]}